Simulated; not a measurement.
{"material": "I-42d ZnGeP₂(101) on F-43m BeTe(110)", "family": "junctions of semiconductors and insulators", "design": {"substrate": "BeTe", "film": "ZnGeP2", "fit": 1}, "method": "One abrupt interface between two stoichiometric slabs in vacuum, at 0 K, with the film strained to the substrate. Indices are on the axes of each space group's standard setting. Each crystal was relaxed beforehand in r²SCAN+rVV10 in VASP. The learned potential PET-MAD ranked its faces and endings, and with D3 chose the arrangement, and but for magnetic metals and some other magnets set the film's thinning and inner displacements and each slab's far face, which DFT holds as they are. r²SCAN+rVV10 in our DFT code (PAW, 480 eV, dipole correction) relaxed up to 6 Å on each side of the interface, and the same atoms of each slab alone, for up to three pairs of endings. The values are those of the pair with the highest work of separation less the cost of its two cuts, which is the potential's less what the bare slabs gain in DFT. Band edges are those of the unstrained bulk crystals in HSE06, plus any spin–orbit shift from r²SCAN in VASP, lined up by the atoms' potentials in each slab's middle, and followed to the interface along any field there.", "check_against_measurements": {"summary": "The valence offsets were compared with published measurements on 103 pairs, whatever face was measured, and the conduction offsets on 40, many of them derived from measured gaps. They were 0.91 and 0.93 eV off (root mean square). Half of the valence offsets were within 0.38 eV, but 19 missed by over 1 eV, and the worst by 3.9 eV. Sorted afterwards, those with a face that is said to be made neutral by a partly filled plane, or with a warning of a field, did no better than predicting no change, and those with a gap of over 6 eV were about 1.2 eV off. The work and the dipole are unchecked. About a fifth of the library was added after this comparison: most of its magnets, ordered alloys and semimetals, every crystal of over 24 atoms, and those with Pr, Nd or a noble gas.", "properties": {"valence offset": {"bar": "missed, with a mean error in a change of 0.92 eV, against a bar of 0.35 and 1.76 for predicting no change", "least_change_taken_as_resolved": "0.95 eV"}, "conduction offset": {"bar": "missed, with a mean error in a change of 0.70 eV, against a bar of 0.35 and 1.42 for predicting no change", "least_change_taken_as_resolved": "0.95 eV"}}}, "known_limit": "Our DFT code often warns that a k-mesh, which is shifted off Γ, lacks the crystal's symmetry. For 107 bulk crystals with that warning, the HSE06 gaps were within 0.1 eV of VASP's. Its effect on the slabs is untested.", "warnings": ["Nothing tests how far the two crystals would react in time, or whether this interface could be grown. Other faces, endings or oxygen contents can give very different values."], "caution": "Some of these results are doubtful; see the notes after them.", "substrate": {"formula": "BeTe", "space_group": "F-43m", "lattice_lengths_A": [5.645, 5.645, 5.645], "face": "(110)", "cells_in_the_ending": 1, "outer_planes_before_relaxing": "BeTe, BeTe at 2.0 Å", "on_the_relaxed_bare_face": "each element's outermost atom lies at a depth of 0.0 Å for Te and 0.6 Å for Be", "hse06_gap_eV": 2.38, "r2scan_rvv10_gap_without_spin_orbit_coupling_eV": 2.3, "spin_orbit_coupling_included": true, "bare_ionisation_energy_eV": 5.42, "bare_electron_affinity_eV": 3.03}, "film": {"formula": "ZnGeP2", "space_group": "I-42d", "lattice_lengths_A": [5.432, 5.432, 10.681], "face": "(101)", "cells_in_the_ending": 2, "outer_planes_before_relaxing": "Zn, P at 0.6 Å, Zn at 1.2 Å, P₂ at 1.8 Å", "on_the_relaxed_bare_face": "each element's outermost atom lies at a depth of 0.0 Å for P, 0.4 Å for Zn and 1.9 Å for Ge", "note": "The lattice lengths are the unstrained crystal's, and the bare levels the strained film's.", "hse06_gap_eV": 1.87, "r2scan_rvv10_gap_without_spin_orbit_coupling_eV": 1.39, "spin_orbit_coupling_included": true, "bare_ionisation_energy_eV": 5.55, "bare_electron_affinity_eV": 3.69}, "fit": "2 cells of ZnGeP₂(101) on 3 of BeTe(110), with [010] along [001], in 67.6 Å² and 140 atoms; the film is strained by +3.9% and −0.1% in the plane and −1.4% along its normal", "values": {"valence_offset_eV": -0.02, "conduction_offset_eV": -0.53, "work_of_separation_J_per_m2": 0.67, "shortest_distance_across_A": 2.09, "interface_dipole_eV": 0.12, "alignment": "between types I and II, as the two valence edges are nearly level"}, "standard_errors": {}, "definitions": {"valence_offset_eV": "The film's valence edge less the substrate's.", "conduction_offset_eV": "The film's conduction edge less the substrate's.", "work_of_separation_J_per_m2": "The energy to part the interface into two relaxed slabs, with the film still strained.", "shortest_distance_across_A": "The shortest distance between an atom of the substrate and one of the film.", "interface_dipole_eV": "How far joining raises the film's levels against the substrate's, from where a common vacuum level puts them."}, "search": ["the learned potential PET-MAD, with D3's dispersion, relaxed 32 placings of 2 pairs of endings, and has a work of separation of 0.71 J/m² for this one", "BeTe ends, before relaxing and in one cell of its face, in BeTe, BeTe at 2.0 Å", "ZnGeP₂(101) is made neutral by a partly filled outer plane, and ends, before relaxing and in 2 cells of its face, in Zn, P at 0.6 Å, Zn at 1.2 Å, P₂ at 1.8 Å"], "other_endings": ["in the same DFT with ZnGeP₂ ending in P, Zn₂ at 0.6 Å, P₂ at 1.2 Å, Ge₂ at 1.8 Å, which ranks 0.18 J/m² behind: valence offset −0.04 eV, conduction offset −0.55 eV, dipole −0.14 eV and work of separation 0.67 J/m², with a bare ionisation energy of 5.32 eV for ZnGeP₂ and P–Be nearest across (its joined cell's furthest atom, of P, moved 0.98 Å; less sure, for the start of a reaction or of mixing)"], "bonding": "shortest distance across 2.09 Å (P–Be, the film's atom first); contacts within 1.17 times their covalent radii and 0.7 Å of both atoms' shortest: P–Be 3.0 per nm² at 2.09–2.30 Å, Zn–Te 3.0 per nm² at 2.57–2.68 Å", "structure": {"cell_A": [[0.0, 5.645, 0.0], [-11.975, 0.0, 0.0], [0.0, 0.0, 57.6]], "symbols": "Be Te Be Te Be Te Be Te Be Te Be Te Be Te Be Te Be Te Be Te Be Te Be Te Be Te Be Te Be Te Be Te Be Te Be Te Be Te Be Te Be Te Be Te Be Te Be Te Be Te Be Te Be Te Be Te Be Te Be Te Zn P Zn P P Ge Ge P P Ge Ge P P Zn Zn P P Zn Zn P P Ge Ge P P Ge Ge P P Zn Zn P P Zn Zn P P Ge Ge P P Ge Ge P P Zn Zn P P Zn Zn P P Ge Ge P P Ge Ge P P Zn Zn P P Zn Zn P P Ge Ge P P Ge Ge P P Zn P Zn", "substrate_atoms": 60, "positions_from_the_learned_potential_A": [[-5.98, 2.41, 7.68], [-7.98, 1.3, 7.04], [-7.98, 0.01, 9.12], [-5.98, 4.24, 9.2], [-5.99, 2.81, 11.19], [-7.98, 1.4, 11.16], [-7.98, 0.0, 13.16], [-5.99, 4.23, 13.16], [-5.99, 2.82, 15.16], [-7.98, 1.41, 15.16], [-7.98, 0.0, 17.15], [-5.99, 4.23, 17.15], [-5.99, 2.82, 19.15], [-7.98, 1.41, 19.15], [-7.93, 0.0, 21.14], [-5.96, 4.22, 21.21], [-5.92, 2.89, 23.31], [-7.92, 1.45, 23.15], [-7.92, 5.32, 24.74], [-5.95, 4.2, 25.48], [-1.99, 2.41, 7.68], [-3.99, 1.3, 7.04], [-3.99, 0.01, 9.12], [-1.99, 4.24, 9.2], [-1.99, 2.81, 11.19], [-3.99, 1.4, 11.16], [-3.99, 0.0, 13.16], [-2.0, 4.23, 13.16], [-2.0, 2.82, 15.16], [-3.99, 1.41, 15.16], [-3.99, 0.0, 17.15], [-2.0, 4.23, 17.15], [-2.0, 2.82, 19.15], [-3.99, 1.41, 19.15], [-4.01, 0.04, 21.22], [-2.04, 4.24, 21.13], [-2.07, 2.85, 23.14], [-4.01, 1.38, 23.33], [-3.97, 0.05, 25.52], [-2.01, 4.23, 25.13], [-9.97, 2.41, 7.68], [-11.97, 1.3, 7.04], [-11.97, 0.01, 9.12], [-9.98, 4.24, 9.2], [-9.98, 2.81, 11.19], [-11.97, 1.4, 11.16], [0.0, 0.0, 13.16], [-9.98, 4.23, 13.16], [-9.98, 2.82, 15.16], [-11.97, 1.41, 15.16], [-11.97, 0.0, 17.15], [-9.98, 4.23, 17.15], [-9.98, 2.82, 19.15], [0.0, 1.41, 19.15], [-0.04, 5.62, 21.1], [-9.96, 4.26, 21.03], [-10.01, 2.74, 22.89], [-0.07, 1.43, 23.02], [-0.02, 0.01, 24.97], [-10.02, 4.27, 24.67], [-7.46, 5.42, 50.11], [-6.08, 3.76, 50.56], [-4.51, 5.08, 49.4], [-2.46, 3.96, 49.25], [-8.73, 1.38, 49.2], [-0.89, 5.19, 48.14], [-6.83, 2.68, 48.63], [-5.0, 1.28, 48.03], [-10.9, 4.11, 48.19], [-3.18, 2.62, 47.45], [-9.18, 5.53, 47.43], [-1.35, 1.31, 46.78], [-7.39, 4.08, 46.82], [-11.46, 2.71, 46.28], [-5.56, 5.47, 46.23], [-3.76, 4.02, 45.64], [-9.73, 1.23, 45.61], [-1.97, 5.46, 45.0], [-7.94, 2.67, 45.03], [-0.14, 4.08, 44.42], [-6.13, 1.26, 44.42], [-10.32, 5.49, 43.83], [-4.34, 2.66, 43.83], [-2.53, 1.3, 43.24], [-8.51, 4.12, 43.24], [-0.72, 2.66, 42.64], [-6.71, 5.49, 42.64], [-10.9, 1.26, 42.06], [-4.92, 4.08, 42.06], [-9.08, 2.66, 41.45], [-3.09, 5.49, 41.45], [-1.3, 4.04, 40.85], [-7.29, 1.22, 40.85], [-11.47, 5.48, 40.25], [-5.49, 2.66, 40.25], [-9.65, 4.08, 39.64], [-3.67, 1.26, 39.64], [-7.86, 5.49, 39.06], [-1.88, 2.66, 39.06], [-0.07, 1.3, 38.47], [-6.05, 4.12, 38.47], [-10.23, 2.66, 37.87], [-4.25, 5.49, 37.87], [-8.44, 1.26, 37.29], [-2.45, 4.08, 37.29], [-6.62, 2.66, 36.68], [-0.63, 5.49, 36.68], [-10.81, 4.04, 36.07], [-4.83, 1.22, 36.07], [-9.01, 5.48, 35.48], [-3.03, 2.66, 35.48], [-7.19, 4.08, 34.86], [-1.21, 1.26, 34.86], [-5.4, 5.49, 34.28], [-11.39, 2.66, 34.28], [-9.58, 1.3, 33.69], [-3.59, 4.12, 33.69], [-7.77, 2.66, 33.09], [-1.79, 5.49, 33.09], [-5.98, 1.26, 32.51], [-11.97, 4.08, 32.51], [-4.18, 2.67, 31.87], [-10.13, 5.45, 31.95], [-8.3, 4.07, 31.37], [-2.42, 1.19, 31.24], [-6.56, 5.54, 30.6], [-0.61, 2.65, 30.74], [-4.76, 4.09, 29.97], [-10.73, 1.29, 30.26], [-2.96, 5.47, 29.36], [-8.91, 2.66, 29.65], [-7.25, 1.26, 28.69], [-1.13, 4.1, 28.95], [-5.39, 2.55, 28.33], [-11.23, 5.47, 28.52], [-3.61, 1.23, 27.47], [-9.27, 4.28, 28.07], [-1.65, 2.58, 27.2], [-11.81, 1.14, 26.71], [-10.29, 2.77, 26.75]], "relaxed_positions_A": [[-5.98, 2.41, 7.68], [-7.98, 1.3, 7.04], [-7.98, 0.01, 9.12], [-5.98, 4.24, 9.2], [-5.99, 2.81, 11.19], [-7.98, 1.4, 11.16], [-7.98, 0.0, 13.16], [-5.99, 4.23, 13.16], [-5.99, 2.82, 15.16], [-7.98, 1.41, 15.16], [-7.98, 0.0, 17.15], [-5.99, 4.23, 17.15], [-5.99, 2.82, 19.15], [-7.98, 1.41, 19.15], [-7.93, -0.0, 21.14], [-5.96, 4.22, 21.22], [-5.92, 2.88, 23.32], [-7.92, 1.44, 23.16], [-7.92, 5.32, 24.78], [-5.94, 4.19, 25.51], [-1.99, 2.41, 7.68], [-3.99, 1.3, 7.04], [-3.99, 0.01, 9.12], [-1.99, 4.24, 9.2], [-1.99, 2.81, 11.19], [-3.99, 1.4, 11.16], [-3.99, 0.0, 13.16], [-2.0, 4.23, 13.16], [-2.0, 2.82, 15.16], [-3.99, 1.41, 15.16], [-3.99, 0.0, 17.15], [-2.0, 4.23, 17.15], [-2.0, 2.82, 19.15], [-3.99, 1.41, 19.15], [-4.01, 0.04, 21.22], [-2.04, 4.24, 21.13], [-2.06, 2.86, 23.14], [-4.0, 1.39, 23.33], [-3.95, 0.05, 25.53], [-1.99, 4.23, 25.13], [-9.97, 2.41, 7.68], [-11.97, 1.3, 7.04], [-11.97, 0.01, 9.12], [-9.98, 4.24, 9.2], [-9.98, 2.81, 11.19], [-11.97, 1.4, 11.16], [0.0, 0.0, 13.16], [-9.98, 4.23, 13.16], [-9.98, 2.82, 15.16], [-11.97, 1.41, 15.16], [-11.97, 0.0, 17.15], [-9.98, 4.23, 17.15], [-9.98, 2.82, 19.15], [0.0, 1.41, 19.15], [-0.04, 5.62, 21.1], [-9.96, 4.26, 21.04], [-10.0, 2.74, 22.9], [-0.07, 1.45, 23.02], [-0.03, 0.01, 24.96], [-10.02, 4.28, 24.68], [-7.47, 5.43, 50.13], [-6.09, 3.76, 50.58], [-4.52, 5.08, 49.42], [-2.46, 3.96, 49.26], [-8.73, 1.39, 49.22], [-0.9, 5.2, 48.15], [-6.83, 2.68, 48.65], [-5.0, 1.29, 48.04], [-10.9, 4.11, 48.21], [-3.19, 2.63, 47.47], [-9.19, 5.53, 47.44], [-1.35, 1.31, 46.79], [-7.4, 4.09, 46.83], [-11.46, 2.71, 46.29], [-5.57, 5.48, 46.24], [-3.76, 4.02, 45.65], [-9.73, 1.23, 45.62], [-1.98, 5.47, 45.01], [-7.95, 2.67, 45.04], [-0.14, 4.08, 44.43], [-6.13, 1.26, 44.43], [-10.33, 5.49, 43.85], [-4.34, 2.67, 43.85], [-2.53, 1.3, 43.26], [-8.52, 4.12, 43.26], [-0.73, 2.67, 42.66], [-6.71, 5.49, 42.66], [-10.91, 1.26, 42.08], [-4.92, 4.08, 42.08], [-9.09, 2.67, 41.47], [-3.1, 5.49, 41.47], [-1.3, 4.05, 40.87], [-7.29, 1.22, 40.87], [-11.48, 5.49, 40.27], [-5.49, 2.66, 40.27], [-9.66, 4.08, 39.66], [-3.67, 1.26, 39.66], [-7.87, 5.49, 39.07], [-1.88, 2.67, 39.07], [-0.07, 1.3, 38.48], [-6.06, 4.12, 38.48], [-10.24, 2.67, 37.88], [-4.25, 5.49, 37.88], [-8.45, 1.26, 37.3], [-2.46, 4.08, 37.3], [-6.63, 2.67, 36.69], [-0.64, 5.49, 36.69], [-10.82, 4.05, 36.09], [-4.83, 1.22, 36.09], [-9.02, 5.49, 35.49], [-3.03, 2.66, 35.49], [-7.2, 4.08, 34.88], [-1.21, 1.26, 34.88], [-5.41, 5.49, 34.29], [-11.4, 2.67, 34.29], [-9.58, 1.3, 33.7], [-3.6, 4.12, 33.7], [-7.78, 2.67, 33.11], [-1.79, 5.49, 33.11], [-5.99, 1.26, 32.52], [-11.97, 4.08, 32.52], [-4.18, 2.68, 31.89], [-10.13, 5.46, 31.97], [-8.31, 4.07, 31.38], [-2.42, 1.2, 31.25], [-6.57, 5.55, 30.61], [-0.62, 2.66, 30.76], [-4.76, 4.1, 29.97], [-10.74, 1.29, 30.26], [-2.95, 5.48, 29.38], [-8.91, 2.66, 29.66], [-7.26, 1.26, 28.69], [-1.13, 4.1, 28.96], [-5.37, 2.5, 28.39], [-11.24, 5.48, 28.52], [-3.59, 1.22, 27.48], [-9.27, 4.27, 28.09], [-1.63, 2.58, 27.22], [-11.8, 1.14, 26.71], [-10.28, 2.77, 26.75]], "largest_force_eV_per_A": 0.05}, "notes_on_the_results": {"warnings": ["ZnGeP₂'s bare levels, and so the dipole, are those of its partly filled plane, and may be far from a real surface's. So may the line-up, where the crystals hardly bond."]}, "run_times": ["structure search with the learned potential PET-MAD and D3 (140 atoms): 354 s on 16 vCPUs (AMD EPYC).", "r²SCAN+rVV10 potentials and edges of a bulk crystal in our DFT code, 2 runs (2 to 8 atoms): 4 to 5 s each on 16 vCPUs (AMD EPYC).", "HSE06 band edges of a bulk crystal in our DFT code, 2 runs (2 to 8 atoms): 6 to 21 s each on 16 vCPUs (AMD EPYC, Intel Xeon).", "r²SCAN+rVV10 relaxation of a slab in our DFT code, 5 runs (60 to 140 atoms): 30 to 585 s each on 16 vCPUs (AMD EPYC, Intel Xeon).", "r²SCAN+rVV10 single point of a slab in our DFT code, 5 runs (60 to 140 atoms): 29 to 114 s each on 16 vCPUs (AMD EPYC, Intel Xeon)."]}